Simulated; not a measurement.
{"formula": "Ca3BiRu4O14", "space_group": "R-3m", "property": "Bader charges", "method": {"name": "r²SCAN, with Bader's analysis of the density", "program": "our DFT code", "known_error": "In our tests on over 100 crystals, our DFT code's and VASP's mean charges of an element differed by 0.01 e in the median, and by about 0.3 e at most, in perchlorates, where our DFT code's match a calculation with all the electrons."}, "notes": ["Sites are numbered by element in the order of the structure's list, and are given only where an element's atoms differ by 0.05 e or more.", "A Bader charge is not an oxidation state: in a salt it's usually smaller, and in an alloy it also counts how the atoms share the space.", "Our own script averages the atoms' charges, and gives any maximum of the density on a bond between two like atoms of a non-metal or metalloid to those atoms.", "The values leave out spin–orbit coupling.", "The remaining notes are on the crystal's structure and ground state.", "With spin–orbit coupling a gap in r²SCAN is usually too narrow, so it needn't be nearer the real one than the gap without.", "The magnetic orders were compared without spin–orbit coupling, which is strong on Ru, and can change which is lowest.", "r²SCAN can choose the wrong magnetic order, or give one to a crystal that really has none."], "caution": "The crystal's structure or ground state is in some doubt; see the notes after the results.", "values": {"mean_charges_e": {"Ca": 1.61, "Bi": 2.15, "Ru": 2.06, "O": -1.09}, "charges_of_unlike_sites_e": {"Ru1": 2.15, "Ru2": 2.03, "O1": -1.34, "O2": -1.05, "O3": -1.04}, "mean_basin_volumes_Å3": {"Ca": 11.5, "Bi": 15.3, "Ru": 10.2, "O": 12.4}}, "structure": {"cell": {"a": 7.201, "c": 17.653}, "sites": [["Ca", "9d", 0.5, 0, 0.5], ["Bi", "3a", 0, 0, 0], ["Ru", "3b", 0, 0, 0.5], ["Ru", "9e", 0.5, 0, 0], ["O", "6c", 0, 0, 0.1225], ["O", "18h", 0.1314, 0.8686, 0.4403], ["O", "18h", 0.1372, 0.8628, 0.6888]], "relaxed_in": "r²SCAN", "starting_structure": "a guess, made by putting other elements into another crystal's structure, and relaxing or resizing it with learned potentials"}, "ground_state": {"method": "r²SCAN", "program": "our DFT code", "energy_above_hull_meV_per_atom": 0, "magnetic_order": "antiferromagnetic"}, "notes_on_the_results": {"notes": ["The remaining notes are on the crystal's structure and ground state.", "In its magnetic order, a distortion shifts atoms by up to 0.05 Å, which is averaged out in the structure that is given.", "Without a U, the gap in r²SCAN of a compound with moments on an open d shell can be several times too narrow."]}, "run_times": {"this_property": ["Our DFT code, r²SCAN single point with Bader charges (44 atoms, 72 k-points, spin-polarised): 2.7 min on 16 vCPUs (AMD EPYC)."]}}